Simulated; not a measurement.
{"series": "Single impacts of Kr at 25 eV on bare faces of the class: layered, along the normal, aimed at a point 0.1 Å from the highest atom of the first element in the host's formula", "what_changes": "the material or face, and with it the cell", "about": "These values are gathered from the members' own records, and the series may have further members that aren't given here. A pair of members is compared in the methods that have both. The methods disagree on it if two put it in opposite orders, each by more than any stated margin, and it's otherwise too close to tell if one is within that margin. Signs are counted likewise. A percentage is null where the mean size is within the margin. Agreement between methods doesn't show that they're right.", "quantities": [{"quantity": "the share of its energy that the projectile takes away, in %", "methods_and_checks": [{"for": ["a free monolayer of h-BN", "a monolayer of MoS₂", "a monolayer of WSe₂"], "about": "Each value is from one trajectory of a neutral atom into a slab at rest, by Born–Oppenheimer dynamics in VASP in the functional that is named. It hasn't been checked against measurements. The periodic cells are small, which can change what leaves and the damage. Such cells were tested against much larger ones with Ar, on a learned potential. Where either cell lost an atom off its top, both lost as many in about 70%. The counts of broken bonds differed by 28% of their mean. Bonds are judged by distance."}, {"for": ["a free sheet of graphene"], "about": "Each value is from one trajectory of a neutral atom into a slab at rest, by Born–Oppenheimer dynamics in VASP in the functional that is named. In r²SCAN this method passed our check against measured scattering and trapping of noble gases on graphite, which doesn't test damage or sputtering. The periodic cells are small, which can change what leaves and the damage. Such cells were tested against much larger ones with Ar, on a learned potential. Where either cell lost an atom off its top, both lost as many in about 70%. The counts of broken bonds differed by 28% of their mean. Bonds are judged by distance."}], "members": [{"member": "a free monolayer of h-BN", "note": "In r²SCAN: The Kr is reflected, and keeps 1.46 eV (5.8% of its energy). Nothing else leaves within 289 fs. No bond is left broken or new.", "r²SCAN": 5.8}, {"member": "a free sheet of graphene", "note": "In r²SCAN: The Kr is reflected, and keeps 1.10 eV (4.4% of its energy). Nothing else leaves within 282 fs. No bond is left broken or new.", "r²SCAN": 4.4}, {"member": "a monolayer of MoS₂", "note": "In r²SCAN: The Kr is reflected, and keeps 3.20 eV (12.8% of its energy). Nothing else leaves within 701 fs. No bond is left broken or new. Its own record lists a doubt.", "r²SCAN": 12.8}, {"member": "a monolayer of WSe₂", "note": "In r²SCAN: The Kr is reflected, and keeps 4.02 eV (16.1% of its energy). Nothing else leaves within 702 fs. No bond is left broken or new. Its own record lists a doubt.", "r²SCAN": 16.1}]}, {"quantity": "the projectile's greatest depth beneath the host's highest atom, in Å", "methods_and_checks": [{"for": ["a free monolayer of h-BN", "a monolayer of MoS₂", "a monolayer of WSe₂"], "about": "Each value is from one trajectory of a neutral atom into a slab at rest, by Born–Oppenheimer dynamics in VASP in the functional that is named. It hasn't been checked against measurements."}, {"for": ["a free sheet of graphene"], "about": "Each value is from one trajectory of a neutral atom into a slab at rest, by Born–Oppenheimer dynamics in VASP in the functional that is named. In r²SCAN this method passed our check against measured scattering and trapping of noble gases on graphite, which doesn't test damage or sputtering."}], "members": [{"member": "a free monolayer of h-BN", "r²SCAN": -0.51}, {"member": "a free sheet of graphene", "r²SCAN": -0.67}, {"member": "a monolayer of MoS₂", "note": "Its own record lists a doubt.", "r²SCAN": -0.24}, {"member": "a monolayer of WSe₂", "note": "Its own record lists a doubt.", "r²SCAN": -0.37}]}, {"quantity": "the greatest kinetic energy of any of the slab's atoms, in eV", "methods_and_checks": [{"for": ["a free monolayer of h-BN", "a monolayer of MoS₂", "a monolayer of WSe₂"], "about": "Each value is from one trajectory of a neutral atom into a slab at rest, by Born–Oppenheimer dynamics in VASP in the functional that is named. It hasn't been checked against measurements."}, {"for": ["a free sheet of graphene"], "about": "Each value is from one trajectory of a neutral atom into a slab at rest, by Born–Oppenheimer dynamics in VASP in the functional that is named. In r²SCAN this method passed our check against measured scattering and trapping of noble gases on graphite, which doesn't test damage or sputtering."}], "members": [{"member": "a free monolayer of h-BN", "r²SCAN": 3.02}, {"member": "a free sheet of graphene", "r²SCAN": 2.52}, {"member": "a monolayer of MoS₂", "note": "Its own record lists a doubt.", "r²SCAN": 3.33}, {"member": "a monolayer of WSe₂", "note": "Its own record lists a doubt.", "r²SCAN": 3.08}]}, {"quantity": "the potential energy at the step with the greatest force on the projectile, in eV", "methods_and_checks": ["Single points in VASP on structures from one r²SCAN trajectory for each member, counted from the slab at rest and the projectile far away. All the methods share those structures, and what an impact leaves is partly chance, so their agreement doesn't make a jump between members a trend. No such energy has been checked against a measurement."], "members": [{"member": "a free monolayer of h-BN", "r²SCAN": 9.91, "r²SCAN+rVV10": 9.74, "PBEsol": 9.11, "RPBE": 10.26}, {"member": "a free sheet of graphene", "r²SCAN": 10.29, "r²SCAN+rVV10": 10.1, "PBEsol": 9.42, "RPBE": 10.5}, {"member": "a monolayer of MoS₂", "note": "Its own record lists a doubt.", "r²SCAN": 17.66, "r²SCAN+rVV10": 17.42, "PBEsol": 16.06, "RPBE": 18.05}, {"member": "a monolayer of WSe₂", "note": "Its own record lists a doubt.", "r²SCAN": 14.7, "r²SCAN+rVV10": 14.48, "PBEsol": 13.41, "RPBE": 15.04}], "agreement": {"margin": 0.2, "all methods": {"on_each_member's_sign": {"agree": 4, "disagree": 0}, "on_each_pair's_order": {"agree": 6, "disagree": 0}}, "r²SCAN+rVV10 against r²SCAN": {"on_each_member's_sign": {"agree": 4, "disagree": 0}, "on_each_pair's_order": {"agree": 6, "disagree": 0}, "mean_difference": -0.205, "mean_absolute_difference_as_percent_of_the_mean_size": 1.6, "mean_absolute_difference_in_changes_between_members_as_percent_of_their_mean_size": 0.9}, "PBEsol against r²SCAN": {"on_each_member's_sign": {"agree": 4, "disagree": 0}, "on_each_pair's_order": {"agree": 6, "disagree": 0}, "mean_difference": -1.14, "mean_absolute_difference_as_percent_of_the_mean_size": 8.7, "mean_absolute_difference_in_changes_between_members_as_percent_of_their_mean_size": 10.2}, "RPBE against r²SCAN": {"on_each_member's_sign": {"agree": 4, "disagree": 0}, "on_each_pair's_order": {"agree": 6, "disagree": 0}, "mean_difference": 0.323, "mean_absolute_difference_as_percent_of_the_mean_size": 2.5, "mean_absolute_difference_in_changes_between_members_as_percent_of_their_mean_size": 2.0}}}]}